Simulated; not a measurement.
{"formula": "BaYNi2P2", "space_group": "P-3m1", "property": "Bader charges", "method": {"name": "r²SCAN, with Bader's analysis of the density", "program": "our DFT code", "known_error": "In our tests on over 100 crystals, our DFT code's and VASP's mean charges of an element differed by 0.01 e in the median, and by about 0.3 e at most, in perchlorates, where our DFT code's match a calculation with all the electrons."}, "notes": ["A Bader charge is not an oxidation state: in a salt it's usually smaller, and in an alloy it also counts how the atoms share the space.", "Our own script averages the atoms' charges, and gives any maximum of the density on a bond between two like atoms of a non-metal or metalloid to those atoms.", "Electrons between the atoms, as in an electride, count as an atom's unless the density has a maximum there."], "structure": {"cell": {"a": 3.926, "c": 8.663}, "sites": [["Ba", "1a", 0, 0, 0], ["Y", "1b", 0, 0, 0.5], ["Ni", "2d", "1/3", "2/3", 0.2786], ["P", "2d", "1/3", "2/3", 0.7181]], "relaxed_in": "r²SCAN", "starting_structure": "a guess, made by putting other elements into a known structure and scaling its cell"}, "values": {"mean_charges_e": {"Ba": 1.21, "Y": 1.8, "Ni": -0.3, "P": -1.21}, "mean_basin_volumes_Å3": {"Ba": 25.4, "Y": 14.4, "Ni": 15.7, "P": 22.3}}, "ground_state": {"method": "r²SCAN", "program": "our DFT code", "energy_above_hull_meV_per_atom": 63, "magnetic_order": "none"}, "run_times": {"this_property": ["Our DFT code, r²SCAN single point with Bader charges (6 atoms, 882 k-points): 21 s on 4 vCPUs (AMD EPYC)."]}}